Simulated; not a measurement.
{"formula": "HfF4", "space_group": "P2_1/c", "property": "lattice thermal conductivity", "of": {"temperature_K": 300}, "method": {"name": "the phonons' Boltzmann equation with three-phonon, four-phonon and isotope scattering, and wave-like tunnelling between branches, on forces from r²SCAN", "program": "The DFT code, phono3py 4.13 and FourPhonon 1.3, with our own scripts for the force constants", "known_error": "In our test of r²SCAN near 300 K on 44 crystals that are bonded in three dimensions, it lay typically 13% above single crystals' measured values and 50% above polycrystals', and one in ten was off by a factor of 2."}, "notes": ["The conductivity is a mean over directions, for the perfect lattice as it is at 0 K, whether or not that survives to this temperature.", "The force constants were fitted to the forces in 70 randomly displaced supercells, with Born charges found by perturbation theory with r²SCAN.", "The strongest bonds set the cubic forces' share, which says little of a loosely held atom.", "The carriers' medians are weighted by the heat that each mode carries, and that of the free path needn't be the product of the other two. These medians follow whichever modes still carry the heat, so more scattering can raise them.", "Branches are counted from the lowest at each wavevector.", "The phonons' mesh has 405 wavevectors, and a listed mode's share of the heat is that of all its equivalent wavevectors together. The modes nearest Γ also stand for the longer waves that the mesh misses, so their shares, and those of the lowest frequencies, depend on the mesh.", "Tunnelling between branches is in the conductivity, and is left out of the shares of the heat and of the medians.", "An element's sites are numbered in the order in which the structure lists them.", "Wavevectors q are in the reciprocal axes of the conventional cell.", "The values leave out spin–orbit coupling.", "The remaining notes are on the crystal's structure and ground state.", "The gap of a halide in r²SCAN is typically 25 to 35% too narrow, by our tests."], "structure": {"cell": {"a": 5.556, "b": 5.564, "c": 7.927, "beta": 105.87}, "sites": [["Hf", "4e", 0.2117, 0.1664, 0.1704], ["F", "4e", 0.0056, 0.0396, 0.7086], ["F", "4e", 0.1415, 0.6578, 0.5212], ["F", "4e", 0.313, 0.2397, 0.452], ["F", "4e", 0.4823, 0.0432, 0.7348]], "relaxed_in": "r²SCAN", "starting_structure": "a guess, made by putting other elements into another crystal's structure, and relaxing or resizing it with learned potentials"}, "values": {"conductivity_W_per_m_K": 4.7, "conductivity_by_axis_W_per_m_K": {"a": 5.4, "b": 5.2, "c": 4.0}, "principal_conductivities_W_per_m_K": [3.5, 5.2, 5.5], "isotopically_pure_conductivity_W_per_m_K": 4.7, "conductivity_in_100_nm_grains_W_per_m_K": 3.6, "conductivity_by_axis_within_one_100_nm_grain_W_per_m_K": {"a": 4.0, "b": 4.0, "c": 3.2}, "frequency_below_which_heat_is_carried_in_100_nm_grains_cm-1": {"50%": 67, "90%": 190}, "percent_of_heat_by_the_lowest_three_branches_in_100_nm_grains": 71, "lattice_thermal_diffusivity_mm2_per_s": 1.6, "isochoric_heat_capacity_MJ_per_m3_K": 2.89, "heat_carriers": {"median_free_path_nm": 24, "median_speed_km_per_s": 2.9, "median_lifetime_ps": 7.8, "percent_of_heat_capacity_that_carries_half_the_heat": 1.2}, "frequency_below_which_heat_is_carried_cm-1": {"50%": 59, "90%": 159}, "percent_of_heat_by_frequency_cm-1": {"0 to 50": 36, "50 to 75": 30, "75 to 100": 14, "100 to 125": 5, "125 to 150": 3, "150 to 175": 2, "175 to 200": 2, "200 to 225": 1, "225 to 250": 1, "over 250": 4}, "percent_of_heat_by_branch": {"1": 30, "2": 28, "3": 20, "4": 4, "5": 3, "6": 1, "7 to 60": 14}, "modes_that_carry_the_most_heat": [{"branch": 3, "at": "q = (0, 1/9, 0)", "equivalent_wavevectors": 2, "frequency_cm-1": 30, "speed_km_per_s": 4.5, "lifetime_ps": 34, "percent_of_heat": 2.2}, {"branch": 3, "at": "q = (1/9, 0, 0)", "equivalent_wavevectors": 2, "frequency_cm-1": 31, "speed_km_per_s": 4.5, "lifetime_ps": 29, "percent_of_heat": 2.0}, {"branch": 3, "at": "q = (1/9, 1/9, 0)", "equivalent_wavevectors": 4, "frequency_cm-1": 53, "speed_km_per_s": 5.3, "lifetime_ps": 11, "percent_of_heat": 1.8}, {"branch": 3, "at": "q = (0, 0, 1/5)", "equivalent_wavevectors": 2, "frequency_cm-1": 47, "speed_km_per_s": 5.4, "lifetime_ps": 14, "percent_of_heat": 1.7}, {"branch": 2, "at": "q = (0, 1/9, 0)", "equivalent_wavevectors": 2, "frequency_cm-1": 25, "speed_km_per_s": 3.8, "lifetime_ps": 35, "percent_of_heat": 1.6}, {"branch": 2, "at": "q = (0, 1/9, 1/5)", "equivalent_wavevectors": 4, "frequency_cm-1": 33, "speed_km_per_s": 3.6, "lifetime_ps": 18, "percent_of_heat": 1.6}, {"branch": 1, "at": "q = (0, 1/9, 1/5)", "equivalent_wavevectors": 4, "frequency_cm-1": 26, "speed_km_per_s": 3.3, "lifetime_ps": 22, "percent_of_heat": 1.5}, {"branch": 2, "at": "q = (1/9, 0, 0)", "equivalent_wavevectors": 2, "frequency_cm-1": 26, "speed_km_per_s": 3.8, "lifetime_ps": 31, "percent_of_heat": 1.5}], "heat_capacity_weighted_anharmonic_linewidth_percent_of_frequency": 2.4, "cubic_forces_at_classical_thermal_displacements_percent_of_harmonic": 15, "four_phonon_percent_of_heat_carrying_phonons_scattering": 5, "tunnelling_percent_of_conductivity": 9}, "ground_state": {"method": "r²SCAN", "program": "dft", "energy_above_hull_meV_per_atom": 0, "magnetic_order": "none"}, "notes_on_the_results": {"notes": ["The direction of the lowest principal value lies 14° from the normal to a and b.", "The conductivity would be 4% higher without four-phonon scattering, and unchanged in the relaxation-time approximation.", "Our own correction for the longest sound waves, which phono3py's mesh samples poorly, gives 11% of the conductivity.", "The grains' walls are taken to scatter every phonon. The conductivity in grains includes 0.44 W/(m K) of tunnelling, which was calculated again with the walls' scattering added to the modes' widths. The values by axis within one grain include tunnelling.", "Tunnelling isn't calculated again for the mean values without four-phonon scattering and with one isotope of each element, but is held at 0.44 W/(m K).", "By the fitted force constants, the lowest optical mode at Γ is 93 cm⁻¹, moving the atoms mostly along a, with 51% of its kinetic energy on F (21% on F1 and 13% on F4) and 49% on Hf; and the lowest mode of the waves that double the cell, at q = (0, 0, 1/2), is 35 cm⁻¹, with 66% of its kinetic energy on Hf and 34% on F (12% on F4). Under 40 cm⁻¹ the fit can be off by tens of cm⁻¹, and can hide a weak instability. A mode can be low because its atoms are heavy, so these shares needn't show which atom is held most loosely.", "A separate calculation of its harmonic spectrum, by frozen waves, found no imaginary mode at its own wavevectors."]}, "run_times": {"this_property": ["Drawing of randomly displaced supercells: 3 s on 4 vCPUs (Intel Xeon).", "r²SCAN single point, 18 runs: from 19 s (60 atoms, 4 k-points) to 71 s (100 atoms, 2 k-points) on 4 vCPUs (Intel Xeon), summing to 15 min.", "r²SCAN single point, 56 runs: from 8 s (80 atoms, 4 k-points) to 65 s (100 atoms, 2×2×2 k-mesh) on 16 vCPUs, summing to 23 min.", "r²SCAN DFPT permittivity and Born charges with their ground state (20 atoms, 40 k-points, further k-points of its own for the field's response): 19 s on 16 vCPUs (Intel Xeon).", "phono3py and FourPhonon, phonon Boltzmann transport with three-phonon scattering and randomly sampled four-phonon processes, after a fit of force constants to given forces (20 atoms, 405 three-phonon q-points): 9.6 min on 16 vCPUs (Intel Xeon).", "Together these used 9.9 vCPU-hours."]}}